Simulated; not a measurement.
{"formula": "Ta2Ru5P", "space_group": "Pbam", "property": "Bader charges", "method": {"name": "r²SCAN, with Bader's analysis of the density", "program": "our DFT code", "known_error": "In our tests on over 100 crystals, our DFT code's and VASP's mean charges of an element differed by 0.01 e in the median, and by about 0.3 e at most, in perchlorates, where our DFT code's match a calculation with all the electrons."}, "notes": ["A Bader charge is not an oxidation state: in a salt it's usually smaller, and in an alloy it also counts how the atoms share the space.", "Our own script averages the atoms' charges, and gives any maximum of the density on a bond between two like atoms of a non-metal or metalloid to those atoms.", "Electrons between the atoms, as in an electride, count as an atom's unless the density has a maximum there.", "The values leave out spin–orbit coupling."], "values": {"mean_charges_e": {"Ta": 1.46, "Ru": -0.51, "P": -0.39}, "mean_basin_volumes_Å3": {"Ta": 12.0, "Ru": 15.2, "P": 13.4}}, "structure": {"cell": {"a": 5.403, "b": 10.47, "c": 4.007}, "sites": [["Ta", "4g", 0.1591, 0.1429, 0], ["Ru", "2b", 0, 0, 0.5], ["Ru", "4g", 0.1704, 0.3975, 0], ["Ru", "4h", 0.0895, 0.7433, 0.5], ["P", "2d", 0, 0.5, 0.5]], "relaxed_in": "r²SCAN", "starting_structure": "a guess, made by putting other elements into another crystal's structure, and relaxing or resizing it with learned potentials"}, "ground_state": {"method": "r²SCAN", "program": "our DFT code", "energy_above_hull_meV_per_atom": 0, "magnetic_order": "none"}, "run_times": {"this_property": ["Our DFT code, r²SCAN single point with Bader charges (16 atoms, 384 k-points): 25 s on 16 vCPUs (Intel Xeon)."]}}